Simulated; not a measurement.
{"property": "segregation of a dopant, solute or vacancy to a planar fault", "host": "SiC", "host_structure": "4H", "fault": "triple Shockley stacking fault (5,3) on (0 0 0 1)", "guest": "O on a site of Si, neutral", "series": ["Guests on sites of Si at the triple Shockley stacking fault (5,3) on (0 0 0 1) in 4H-SiC"], "definition": "A segregation energy is that of the cell with the guest at a site, less that with it at the reference, 14.2 Å from the fault's middle. A negative one means that the fault binds the guest. The fault's numbers are Zhdanov's, counted towards the Si face. The record is for this charge alone, which needn't be the stable one. The perfect crystal has two unlike sites, and the reference is the lower, which is hexagonal. Far from the fault the cubic one lies 0.016 eV higher in r²SCAN, and that much of such a site's energy isn't the fault's doing.", "method": "r²SCAN, with plane waves and PAW, in a fixed periodic cell of 288 sites, in which the faults lie 30 Å apart and the guest 10.7 Å from its images. The learned potential PET-MAD, which knows no charge, relaxed 24 starts, with the guest or its neighbours pushed off each site. r²SCAN relaxed every atom, from each ideal site and from a form off it, and from six pushes of the guest or a neighbour, shaken and without symmetry. The plane waves faded out smoothly about a cutoff of 540 eV, with Gaussian smearing of 0.01 eV, and energies are taken to zero width. The k-mesh was 2×2×1, shifted off Γ. The DFT code's search for lower electronic states ran on each final structure, and included magnetic ones. HSE06 and PBEsol repeated the main sites as single points on r²SCAN's structures, at 510 and 510 eV. The structures were scaled by 1.000 for PBEsol, which brings the pure host to that functional's own volume. There is no spin–orbit coupling, and no vibration or temperature. Neighbours are listed out to 2.30 Å, or to 1.22 times the nearest one's distance if that is more.", "known_errors": "No segregation energy has been checked against a measurement. Wider or longer cells moved ten guests' energies by 0.003 eV (3%) on average, and at most by 0.019. A search with about three times the starts, and harder shakes, changed one of 32 cases drawn at random by over 0.01 eV: an interstitial H, by 0.08. None of those guests had a lone pair.", "doubts": ["Some of these results are doubtful; see the notes after them."], "segregation_energy_on_the_site_nearest_the_fault's_middle_eV": {"r2SCAN": 0.003, "HSE06": 0.009, "PBEsol": -0.013}, "agreement": "A method is within 0.01 of zero, so the sign is unsure. They span 0.022, or 264% of their mean size.", "lowest_site_near_the_fault": {"height_ang": 1.57, "segregation_energy_eV": {"r2SCAN": -0.019, "HSE06": -0.019, "PBEsol": -0.023}}, "sites": [{"height_ang": -0.95, "segregation_energy_eV": {"r2SCAN": 0.003, "HSE06": 0.009, "PBEsol": -0.013}, "r2SCAN": {"without_the_guest": {"stacking": "cubic", "neighbours_ang": "4 C at 1.885", "bader_charge_e": 2.89}, "neighbours_ang": "2 C at 1.557", "move_off_the_site_ang": 0.46, "bader_charge_e": -0.84, "moment_muB": 0.0, "gap_on_a_mesh_that_misses_the_band_edges_eV": 1.55}}, {"height_ang": 1.57, "segregation_energy_eV": {"r2SCAN": -0.019, "HSE06": -0.019, "PBEsol": -0.023}, "r2SCAN": {"without_the_guest": {"stacking": "hexagonal", "neighbours_ang": "3 C at 1.886, 1 C at 1.894", "bader_charge_e": 2.89}, "neighbours_ang": "1 C at 1.548, 1 C at 1.556", "move_off_the_site_ang": 0.46, "bader_charge_e": -0.85, "moment_muB": -0.0, "gap_on_a_mesh_that_misses_the_band_edges_eV": 1.68}}, {"height_ang": -3.47, "segregation_energy_eV": {"r2SCAN": -0.011}, "r2SCAN": {"without_the_guest": {"stacking": "cubic", "neighbours_ang": "3 C at 1.884, 1 C at 1.889", "bader_charge_e": 2.89}, "neighbours_ang": "2 C at 1.551", "move_off_the_site_ang": 0.47, "bader_charge_e": -0.85, "moment_muB": 0.0, "gap_on_a_mesh_that_misses_the_band_edges_eV": 1.67}}, {"height_ang": 4.09, "segregation_energy_eV": {"r2SCAN": -0.005}, "r2SCAN": {"without_the_guest": {"stacking": "cubic", "neighbours_ang": "4 C at 1.885", "bader_charge_e": 2.9}, "neighbours_ang": "2 C at 1.550", "move_off_the_site_ang": 0.45, "bader_charge_e": -0.85, "moment_muB": -0.0, "gap_on_a_mesh_that_misses_the_band_edges_eV": 1.64}}, {"height_ang": -13.54, "segregation_energy_eV": {"r2SCAN": 0.016}, "r2SCAN": {"without_the_guest": {"stacking": "cubic", "neighbours_ang": "4 C at 1.885", "bader_charge_e": 2.9}, "neighbours_ang": "2 C at 1.549", "move_off_the_site_ang": 0.45, "bader_charge_e": -0.85, "moment_muB": 0.0, "gap_on_a_mesh_that_misses_the_band_edges_eV": 1.66}}, {"height_ang": 14.16, "role": "the reference", "stands_at_eV": 0.0, "r2SCAN": {"without_the_guest": {"stacking": "hexagonal", "neighbours_ang": "3 C at 1.886, 1 C at 1.894", "bader_charge_e": 2.89}, "neighbours_ang": "1 C at 1.549, 1 C at 1.556", "move_off_the_site_ang": 0.46, "bader_charge_e": -0.85, "moment_muB": 0.0, "gap_on_a_mesh_that_misses_the_band_edges_eV": 1.68}}], "relaxation_volume_at_the_reference_from_the_cell's_pressure_r2SCAN_ang3": 1.1, "clean_fault_r2SCAN": {"energy_mJ_per_m2": -3.1, "expansion_along_the_normal_ang": -0.014, "volume_for_each_site_ang3": 10.33}, "perfect_crystal_r2SCAN": {"space_group": "P6_3mc (186)", "unstrained_cell_to_which_the_indices_refer": {"a_ang": 3.078, "b_ang": 3.078, "c_ang": 10.076, "alpha": 90.0, "beta": 90.0, "gamma": 120.0}, "bulk_modulus_at_fixed_shape_and_sites_GPa": 227, "unstrained_gap_eV": 2.61}, "structures_r2SCAN": {"about": "The atoms are those nearest the guest, in Å from it, with z along the fault's normal.", "cell_ang": [[9.233, -5.331, 0.0], [0.0, 10.661, 0.0], [-1.539, -0.888, 30.215]], "at_a_height_of_-0.95_ang": ["O 0.000 0.000 0.000", "C -0.200 1.489 -0.411", "C 1.189 -0.918 -0.411", "C -2.081 -1.202 -0.443", "C -0.333 -0.193 2.413", "Si 1.257 2.479 0.266", "Si 2.775 -0.151 0.266", "Si -0.309 1.571 -2.296", "Si 1.206 -1.053 -2.296", "Si 1.154 -2.774 0.270", "Si -1.825 2.387 0.270", "Si 1.222 0.706 2.799", "Si -1.878 -1.084 -2.268", "C 2.782 1.606 -0.372", "C 1.226 0.708 -2.923", "Si -1.877 -2.875 0.274", "Si -3.428 -0.188 0.274", "Si -1.885 0.698 2.806", "Si -0.338 -1.981 2.806"], "at_the_reference": ["O 0.000 0.000 0.000", "C 1.184 -0.684 -0.727", "C -0.191 0.110 1.541", "C -2.083 -0.817 -0.984", "C -0.334 2.212 -0.983", "Si 1.294 -0.747 2.282", "Si 2.770 0.206 -0.222", "Si 1.206 -2.502 -0.222", "Si -1.818 -0.729 2.184", "Si -0.277 1.939 2.184", "Si 1.141 -0.659 -2.704", "Si 1.227 2.872 -0.272", "Si -1.874 -2.499 -0.272", "C 2.800 0.181 1.658", "C 1.243 -2.515 1.658", "Si -3.424 0.201 -0.269", "Si -1.886 2.864 -0.269", "Si -1.897 -0.691 -2.803", "Si -0.350 1.988 -2.803"]}, "notes_on_the_results": {"doubts": ["Though O has no moment, these aren't closed shells, as two carbon atoms beside it carry opposite moments of about 0.5 μB."]}, "run_times": ["r²SCAN relaxation of the perfect crystal, in the DFT code (8 atoms): 12 s on 8 vCPUs (AMD EPYC).", "r²SCAN relaxation of a fault, with single points of it and of the perfect crystal, in the DFT code (24 atoms): 122 s on 16 vCPUs (Intel Xeon).", "a search of a guest's sites and forms on the learned potential PET-MAD (288 atoms): 118 s on 16 vCPUs (Intel Xeon).", "r²SCAN runs of the wide cell without a guest, in the DFT code, 2 runs (288 atoms): 14 to 67 s each on 16 vCPUs (AMD EPYC).", "r²SCAN relaxation and single point of a guest at one site, in the DFT code, 48 runs (288 atoms): 942 to 3,504 s each on 16 vCPUs (AMD EPYC, AMD EPYC 9755, Intel Xeon, Intel Xeon 6975P-C).", "HSE06 single points on r²SCAN's structures, in the DFT code (288 atoms): 57 s on one H100.", "PBEsol search for the perfect crystal's volume, in the DFT code (8 atoms): 4 s on 8 vCPUs (AMD EPYC).", "PBEsol single points on r²SCAN's structures, in the DFT code, 3 runs (288 atoms): 336 to 398 s each on 16 vCPUs (AMD EPYC 9755)."]}